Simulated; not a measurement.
{"material": "Pm-3m Ca₃PN(110) on I4mm Pb₂ZrTiO₆(100) [perovskite (110)]", "family": "junctions of semiconductors and insulators", "design": {"substrate": "Pb2ZrTiO6", "film": "Ca3PN", "fit": 1}, "method": "One abrupt interface between two stoichiometric slabs in vacuum, at 0 K, with the film strained to the substrate. Indices are on the axes of each space group's standard setting. Each crystal was relaxed beforehand in r²SCAN+rVV10 in VASP. The learned potential PET-MAD ranked its faces and endings, and with D3 chose the arrangement, and but for magnetic metals and some other magnets set the film's thinning and inner displacements and each slab's far face, which DFT holds as they are. r²SCAN+rVV10 in our DFT code (PAW, 480 eV, dipole correction) relaxed up to 6 Å on each side of the interface, and the same atoms of each slab alone, for up to three pairs of endings. The values are those of the pair with the highest work of separation less the cost of its two cuts, which is the potential's less what the bare slabs gain in DFT. That pair's bare substrate is then looked up in a table, made once beforehand, of the slabs that this library's calculations relaxed for the same cut of that face. The lowest in the same cell and on the same k-mesh is taken, unless one on another mesh, or in a smaller cell that tiles this one, is clearly lower. Any with more paired anions is passed over. The table's slab is run as it stands, in this cell and on this k-mesh, and here it's 0.27 J/m² lower than the search's own. So the work of separation, the substrate's bare levels and the dipole are that slab's. The bare film is the search's own, and may not be its lowest. The field that carries the joined cell's band edges to the interface is still fitted with the search's own slab. Band edges are those of the unstrained bulk crystals in HSE06, plus any spin–orbit shift, lined up by the atoms' potentials in each slab's middle, and followed to the interface along any field there. The spin–orbit shifts of Pb₂ZrTiO₆ are HSE06's own, on that build. They're how far the whole zone's edges move, against the mean potential, when the coupling is turned on.", "check_against_measurements": {"summary": "The valence offsets were compared with published measurements on 103 pairs, whatever face was measured, and the conduction offsets on 40, many of them derived from measured gaps. They were 0.91 and 0.93 eV off (root mean square). Half of the valence offsets were within 0.38 eV, but 19 missed by over 1 eV, and the worst by 3.9 eV. Sorted afterwards, those with a face that is said to be made neutral by a partly filled plane, or with a warning of a field, did no better than predicting no change, and those with a gap of over 6 eV were about 1.2 eV off. The work and the dipole are unchecked. About a fifth of the library was added after this comparison: most of its magnets, ordered alloys and semimetals, every crystal of over 24 atoms, and those with Pr, Nd or a noble gas.", "properties": {"valence offset": {"bar": "missed, with a mean error in a change of 0.92 eV, against a bar of 0.35 and 1.76 for predicting no change", "least_change_taken_as_resolved": "0.95 eV"}, "conduction offset": {"bar": "missed, with a mean error in a change of 0.70 eV, against a bar of 0.35 and 1.42 for predicting no change", "least_change_taken_as_resolved": "0.95 eV"}}}, "known_limit": "Our DFT code often warns that a k-mesh, which is shifted off Γ, lacks the crystal's symmetry. For 107 bulk crystals with that warning, the HSE06 gaps were within 0.1 eV of VASP's. Its effect on the slabs is untested.", "warnings": ["Pb₂ZrTiO₆ is a small ordered cell, which stands for a crystal whose mixed atoms are usually disordered. Its gap and band edges may differ from a random one's by a few tenths of an eV.", "Nothing tests how far the two crystals would react in time, or whether this interface could be grown. Other faces, endings or oxygen contents can give very different values."], "caution": "Some of these results are doubtful; see the notes after them.", "substrate": {"formula": "Pb2ZrTiO6", "space_group": "I4mm", "lattice_lengths_A": [5.683, 5.683, 8.287], "face": "(100)", "cells_in_the_ending": 1, "outer_planes_before_relaxing": "O₂, Pb₂ZrTiO₂ at 1.5 Å, O₄ at 2.9 Å (the cut goes through a plane of O₄, and leaves it partly filled, with O₂)", "on_the_relaxed_bare_face": "each element's outermost atom lies at a depth of 0.0 Å for Pb, 0.5 Å for O, 1.9 Å for Zr and 2.3 Å for Ti", "hse06_gap_eV": 3.11, "r2scan_rvv10_gap_without_spin_orbit_coupling_eV": 2.58, "spin_orbit_coupling_included": true, "bare_ionisation_energy_eV": 5.48, "bare_electron_affinity_eV": 2.36}, "film": {"formula": "Ca3PN", "space_group": "Pm-3m", "lattice_lengths_A": [4.697, 4.697, 4.697], "face": "(110)", "cells_in_the_ending": 1, "outer_planes_before_relaxing": "Ca, CaPN at 1.7 Å (the cut goes through a plane of Ca₂, and leaves it partly filled, with Ca)", "on_the_relaxed_bare_face": "each element's outermost atom lies at a depth of 0.0 Å for Ca, 1.0 Å for N and 1.3 Å for P", "note": "The lattice lengths are the unstrained crystal's, and the bare levels the strained film's.", "hse06_gap_eV": 1.62, "r2scan_rvv10_gap_without_spin_orbit_coupling_eV": 1.11, "spin_orbit_coupling_included": false, "bare_ionisation_energy_eV": 2.24, "bare_electron_affinity_eV": 0.62}, "fit": "3 cells of Ca₃PN(110) on 2 of Pb₂ZrTiO₆(100), with [1-11] along [001], in 94.2 Å² and 245 atoms; the film is strained by +1.8% and −1.2% in the plane and −0.1% along its normal", "values": {"valence_offset_eV": 2.53, "conduction_offset_eV": 1.04, "work_of_separation_J_per_m2": 1.14, "shortest_distance_across_A": 2.23, "interface_dipole_eV": -0.7, "alignment": "staggered (type II), with the lower conduction edge in Pb₂ZrTiO₆ and the higher valence edge in Ca₃PN"}, "standard_errors": {}, "definitions": {"valence_offset_eV": "The film's valence edge less the substrate's.", "conduction_offset_eV": "The film's conduction edge less the substrate's.", "work_of_separation_J_per_m2": "The energy to part the interface into two relaxed slabs, with the film still strained.", "shortest_distance_across_A": "The shortest distance between an atom of the substrate and one of the film.", "interface_dipole_eV": "How far joining raises the film's levels against the substrate's, from where a common vacuum level puts them."}, "search": ["the learned potential PET-MAD, with D3's dispersion, relaxed 32 placings, and has a work of separation of 1.25 J/m² for this one, against its own bare slabs", "Pb₂ZrTiO₆ ends, before relaxing and in one cell of its face, in O₂, Pb₂ZrTiO₂ at 1.5 Å, O₄ at 2.9 Å (the cut goes through a plane of O₄, and leaves it partly filled, with O₂)", "Ca₃PN ends, before relaxing and in one cell of its face, in Ca, CaPN at 1.7 Å (the cut goes through a plane of Ca₂, and leaves it partly filled, with Ca)", "Pb₂ZrTiO₆'s indices are on its ordered cell's axes, and its (100) is the (110) face of its parent perovskite"], "other_endings": [], "bonding": "shortest distance across 2.23 Å (N–Pb, the film's atom first); contacts within 1.17 times their covalent radii and 0.7 Å of both atoms' shortest: N–Pb 1.1 per nm² at 2.23 Å, Ca–O 9.6 per nm² at 2.25–2.50 Å, P–Pb 1.1 per nm² at 2.67 Å", "structure": {"cell_A": [[0.0, 8.287, 0.0], [-11.366, 0.0, 0.0], [0.0, 0.0, 57.6]], "symbols": "O O Pb Pb Zr Ti O O O O O O Pb Pb Zr Ti O O O O O O Pb Pb Zr Ti O O O O O O Pb Pb Zr Ti O O O O O O Pb Pb Zr Ti O O O O O O Pb Pb Zr Ti O O O O O O Pb Pb Zr Ti O O O O O O Pb Pb Zr Ti O O O O O O Pb Pb Zr Ti O O O O O O Pb Pb Zr Ti O O O O O O Pb Pb Zr Ti O O O O O O Pb Pb Zr Ti O O O O O O Pb Pb Zr Ti O O O O O O Pb Pb Zr Ti O O O O Ca Ca P N Ca Ca Ca P N Ca Ca Ca P N Ca Ca Ca P N Ca Ca Ca P N Ca Ca Ca P N Ca Ca Ca P N Ca Ca Ca P N Ca Ca Ca P N Ca Ca Ca P N Ca Ca Ca P N Ca Ca Ca P N Ca Ca Ca P N Ca Ca Ca P N Ca Ca Ca P N Ca Ca Ca P N Ca Ca Ca P N Ca Ca Ca P N Ca Ca Ca P N Ca Ca Ca P N Ca Ca Ca P N Ca", "substrate_atoms": 140, "positions_from_the_learned_potential_A": [[-3.87, 6.65, 7.27], [-1.33, 2.4, 7.24], [-2.9, 0.2, 8.23], [-2.56, 4.22, 7.96], [-11.12, 6.49, 8.41], [-0.09, 2.33, 8.5], [-5.88, 4.53, 8.37], [-11.07, 0.46, 8.47], [-1.11, 2.46, 9.99], [-3.96, 2.71, 9.35], [-4.41, 6.54, 10.05], [-1.64, 6.8, 9.61], [-0.1, 4.3, 11.3], [-11.21, 0.11, 11.25], [-2.87, 2.4, 11.1], [-2.76, 6.5, 11.1], [-3.03, 0.43, 11.07], [-2.65, 4.66, 11.17], [-4.22, 6.78, 12.55], [-1.46, 6.78, 12.55], [-1.38, 2.64, 12.63], [-4.3, 2.64, 12.63], [-2.84, 0.07, 14.01], [-2.84, 4.21, 14.01], [-0.0, 6.49, 14.01], [-0.0, 2.36, 14.01], [-5.68, 4.54, 14.01], [-0.0, 0.53, 14.01], [-1.38, 2.64, 15.39], [-4.3, 2.64, 15.39], [-4.22, 6.78, 15.48], [-1.46, 6.78, 15.48], [-0.0, 4.21, 16.85], [-0.0, 0.07, 16.85], [-2.84, 2.35, 16.85], [-2.84, 6.51, 16.85], [-2.84, 0.39, 16.85], [-2.84, 4.67, 16.85], [-4.22, 6.78, 18.23], [-1.46, 6.78, 18.23], [-1.38, 2.64, 18.32], [-4.3, 2.64, 18.32], [-2.84, 0.07, 19.7], [-2.84, 4.21, 19.7], [-0.0, 6.49, 19.7], [-0.0, 2.36, 19.7], [-5.68, 4.54, 19.7], [-0.0, 0.53, 19.7], [-1.38, 2.64, 21.07], [-4.3, 2.64, 21.07], [-4.21, 6.72, 21.17], [-1.46, 6.82, 21.21], [-11.21, 4.27, 22.43], [-11.26, 0.08, 22.5], [-2.75, 2.53, 22.6], [-2.85, 6.45, 22.56], [-3.06, 0.48, 22.71], [-2.83, 4.67, 22.44], [-4.26, 6.64, 23.93], [-1.59, 6.82, 24.02], [-1.57, 2.41, 24.17], [-4.44, 2.83, 23.85], [-2.74, 0.39, 25.03], [-2.52, 3.51, 27.21], [-0.08, 6.37, 25.29], [-5.54, 2.48, 25.2], [-6.02, 4.32, 25.87], [-0.35, 0.56, 25.62], [-4.61, 2.17, 26.73], [-0.08, 6.54, 27.23], [-9.55, 6.65, 7.27], [-7.01, 2.4, 7.24], [-8.59, 0.2, 8.23], [-8.25, 4.22, 7.96], [-5.44, 6.49, 8.41], [-5.77, 2.33, 8.5], [-0.2, 4.53, 8.37], [-5.39, 0.46, 8.47], [-6.79, 2.46, 9.99], [-9.64, 2.71, 9.35], [-10.09, 6.54, 10.05], [-7.32, 6.8, 9.61], [-5.78, 4.3, 11.3], [-5.52, 0.11, 11.25], [-8.56, 2.4, 11.1], [-8.44, 6.5, 11.1], [-8.71, 0.43, 11.07], [-8.34, 4.66, 11.17], [-9.9, 6.78, 12.55], [-7.15, 6.78, 12.55], [-7.06, 2.64, 12.63], [-9.99, 2.64, 12.63], [-8.52, 0.07, 14.01], [-8.52, 4.21, 14.01], [-5.68, 6.49, 14.01], [-5.68, 2.36, 14.01], [-11.37, 4.54, 14.01], [-5.68, 0.53, 14.01], [-7.06, 2.64, 15.39], [-9.99, 2.64, 15.39], [-9.9, 6.78, 15.48], [-7.15, 6.78, 15.48], [-5.68, 4.21, 16.85], [-5.68, 0.07, 16.85], [-8.52, 2.35, 16.85], [-8.52, 6.51, 16.85], [-8.52, 0.39, 16.85], [-8.52, 4.67, 16.85], [-9.9, 6.78, 18.23], [-7.15, 6.78, 18.23], [-7.06, 2.64, 18.32], [-9.99, 2.64, 18.32], [-8.52, 0.07, 19.7], [-8.52, 4.21, 19.7], [-5.68, 6.49, 19.7], [-5.68, 2.36, 19.7], [-11.37, 4.54, 19.7], [-5.68, 0.53, 19.7], [-7.06, 2.64, 21.07], [-9.99, 2.64, 21.07], [-9.93, 6.78, 21.23], [-7.18, 6.61, 21.21], [-5.59, 4.32, 22.22], [-5.47, 0.17, 22.5], [-8.5, 2.32, 22.55], [-8.52, 6.49, 22.59], [-8.43, 0.36, 22.63], [-8.72, 4.63, 22.69], [-9.97, 6.85, 24.0], [-7.25, 6.55, 24.08], [-7.46, 2.66, 24.34], [-10.22, 2.33, 23.73], [-8.0, 0.26, 25.39], [-8.66, 4.25, 25.41], [-5.71, 6.23, 25.3], [-11.2, 2.33, 25.27], [-11.28, 4.4, 25.13], [-5.87, 0.68, 24.8], [-9.76, 2.5, 26.43], [-6.22, 7.27, 26.79], [-9.26, 6.36, 50.36], [-8.72, 3.05, 49.33], [-10.53, 0.39, 49.03], [-10.39, 4.76, 49.3], [-0.18, 3.03, 47.85], [-9.7, 5.77, 47.34], [-10.44, 0.53, 45.95], [-8.63, 3.22, 45.88], [-1.01, 1.85, 45.96], [-9.53, 6.01, 44.31], [-0.06, 3.25, 44.31], [-8.58, 3.25, 42.65], [-10.48, 0.49, 42.65], [-10.48, 4.63, 42.65], [-0.06, 3.25, 40.99], [-9.53, 6.01, 40.99], [-10.48, 0.49, 39.33], [-8.58, 3.25, 39.33], [-1.0, 1.87, 39.33], [-9.53, 6.01, 37.67], [-0.06, 3.25, 37.67], [-8.58, 3.25, 36.01], [-10.48, 0.49, 36.01], [-10.48, 4.63, 36.01], [-0.06, 3.25, 34.36], [-9.53, 6.01, 34.36], [-10.55, 0.33, 32.67], [-8.59, 3.2, 33.01], [-1.05, 1.86, 32.7], [-9.37, 5.54, 31.31], [-0.04, 2.98, 30.86], [-9.02, 2.65, 28.72], [-10.46, 0.32, 29.83], [-10.33, 4.56, 29.48], [-9.37, 6.3, 28.34], [-1.68, 0.84, 50.36], [-1.14, 5.81, 49.33], [-2.95, 3.15, 49.03], [-2.81, 7.52, 49.3], [-3.97, 5.8, 47.85], [-2.12, 0.25, 47.34], [-2.87, 3.29, 45.95], [-1.06, 5.98, 45.88], [-4.8, 4.61, 45.96], [-1.95, 0.49, 44.31], [-3.85, 6.01, 44.31], [-1.0, 6.01, 42.65], [-2.9, 3.25, 42.65], [-2.9, 7.39, 42.65], [-3.85, 6.01, 40.99], [-1.95, 0.49, 40.99], [-2.9, 3.25, 39.33], [-1.0, 6.01, 39.33], [-4.79, 4.63, 39.33], [-1.95, 0.49, 37.67], [-3.85, 6.01, 37.67], [-1.0, 6.01, 36.01], [-2.9, 3.25, 36.01], [-2.9, 7.39, 36.01], [-3.85, 6.01, 34.36], [-1.95, 0.49, 34.36], [-2.85, 3.4, 32.71], [-1.01, 5.96, 32.89], [-4.8, 4.62, 32.71], [-2.36, 0.54, 31.06], [-4.06, 6.03, 30.7], [-0.98, 5.86, 29.45], [-2.95, 3.35, 29.74], [-2.82, 7.53, 29.24], [-1.1, 0.24, 27.93], [-5.47, 3.6, 50.36], [-4.93, 0.28, 49.33], [-6.74, 5.91, 49.03], [-6.6, 1.99, 49.3], [-7.76, 0.27, 47.85], [-5.91, 3.01, 47.34], [-6.65, 6.05, 45.95], [-4.84, 0.45, 45.88], [-8.59, 7.37, 45.96], [-5.74, 3.25, 44.31], [-7.63, 0.49, 44.31], [-4.79, 0.49, 42.65], [-6.69, 6.01, 42.65], [-6.69, 1.87, 42.65], [-7.63, 0.49, 40.99], [-5.74, 3.25, 40.99], [-6.69, 6.01, 39.33], [-4.79, 0.49, 39.33], [-8.58, 7.39, 39.33], [-5.74, 3.25, 37.67], [-7.63, 0.49, 37.67], [-4.79, 0.49, 36.01], [-6.69, 6.01, 36.01], [-6.69, 1.87, 36.01], [-7.63, 0.49, 34.36], [-5.74, 3.25, 34.36], [-6.58, 6.14, 32.8], [-4.82, 0.48, 32.92], [-8.57, 7.35, 32.76], [-6.09, 3.14, 31.19], [-7.66, 0.27, 30.8], [-5.12, 0.31, 28.39], [-6.8, 5.89, 29.84], [-6.76, 1.96, 29.23], [-5.69, 3.72, 28.18]], "relaxed_positions_A": [[-3.87, 6.65, 7.27], [-1.33, 2.4, 7.24], [-2.9, 0.2, 8.23], [-2.56, 4.22, 7.96], [-11.12, 6.49, 8.41], [-0.09, 2.33, 8.5], [-5.88, 4.53, 8.37], [-11.07, 0.46, 8.47], [-1.11, 2.46, 9.99], [-3.96, 2.71, 9.35], [-4.41, 6.54, 10.05], [-1.64, 6.8, 9.61], [-0.1, 4.3, 11.3], [-11.21, 0.11, 11.25], [-2.87, 2.4, 11.1], [-2.76, 6.5, 11.1], [-3.03, 0.43, 11.07], [-2.65, 4.66, 11.17], [-4.22, 6.78, 12.55], [-1.46, 6.78, 12.55], [-1.38, 2.64, 12.63], [-4.3, 2.64, 12.63], [-2.84, 0.07, 14.01], [-2.84, 4.21, 14.01], [0.0, 6.49, 14.01], [0.0, 2.36, 14.01], [-5.68, 4.54, 14.01], [0.0, 0.53, 14.01], [-1.38, 2.64, 15.39], [-4.3, 2.64, 15.39], [-4.22, 6.78, 15.48], [-1.46, 6.78, 15.48], [0.0, 4.21, 16.85], [0.0, 0.07, 16.85], [-2.84, 2.35, 16.85], [-2.84, 6.51, 16.85], [-2.84, 0.39, 16.85], [-2.84, 4.67, 16.85], [-4.22, 6.78, 18.23], [-1.46, 6.78, 18.23], [-1.38, 2.64, 18.32], [-4.3, 2.64, 18.32], [-2.84, 0.07, 19.7], [-2.84, 4.21, 19.7], [0.0, 6.49, 19.7], [0.0, 2.36, 19.7], [-5.68, 4.54, 19.7], [0.0, 0.53, 19.7], [-1.38, 2.64, 21.07], [-4.3, 2.64, 21.07], [-4.2, 6.78, 21.12], [-1.49, 6.84, 21.19], [-11.13, 4.33, 22.52], [-11.2, 0.13, 22.52], [-2.74, 2.53, 22.58], [-2.86, 6.48, 22.54], [-3.06, 0.48, 22.67], [-2.89, 4.68, 22.4], [-4.37, 6.6, 23.82], [-1.66, 6.81, 24.01], [-1.58, 2.38, 24.16], [-4.47, 2.77, 23.82], [-2.65, 0.48, 25.07], [-2.51, 3.47, 27.07], [-0.13, 6.39, 25.25], [-5.61, 2.35, 25.13], [-6.07, 4.65, 25.83], [-0.34, 0.52, 25.59], [-4.61, 2.36, 26.69], [-0.16, 6.52, 27.23], [-9.55, 6.65, 7.27], [-7.01, 2.4, 7.24], [-8.59, 0.2, 8.23], [-8.25, 4.22, 7.96], [-5.44, 6.49, 8.41], [-5.77, 2.33, 8.5], [-0.2, 4.53, 8.37], [-5.39, 0.46, 8.47], [-6.79, 2.46, 9.99], [-9.64, 2.71, 9.35], [-10.09, 6.54, 10.05], [-7.32, 6.8, 9.61], [-5.78, 4.3, 11.3], [-5.52, 0.11, 11.25], [-8.56, 2.4, 11.1], [-8.44, 6.5, 11.1], [-8.71, 0.43, 11.07], [-8.34, 4.66, 11.17], [-9.9, 6.78, 12.55], [-7.15, 6.78, 12.55], [-7.06, 2.64, 12.63], [-9.99, 2.64, 12.63], [-8.52, 0.07, 14.01], [-8.52, 4.21, 14.01], [-5.68, 6.49, 14.01], [-5.68, 2.36, 14.01], [-11.37, 4.54, 14.01], [-5.68, 0.53, 14.01], [-7.06, 2.64, 15.39], [-9.99, 2.64, 15.39], [-9.9, 6.78, 15.48], [-7.15, 6.78, 15.48], [-5.68, 4.21, 16.85], [-5.68, 0.07, 16.85], [-8.52, 2.35, 16.85], [-8.52, 6.51, 16.85], [-8.52, 0.39, 16.85], [-8.52, 4.67, 16.85], [-9.9, 6.78, 18.23], [-7.15, 6.78, 18.23], [-7.06, 2.64, 18.32], [-9.99, 2.64, 18.32], [-8.52, 0.07, 19.7], [-8.52, 4.21, 19.7], [-5.68, 6.49, 19.7], [-5.68, 2.36, 19.7], [-11.37, 4.54, 19.7], [-5.68, 0.53, 19.7], [-7.06, 2.64, 21.07], [-9.99, 2.64, 21.07], [-9.92, 6.77, 21.15], [-7.17, 6.63, 21.2], [-5.58, 4.37, 22.35], [-5.45, 0.24, 22.47], [-8.49, 2.3, 22.56], [-8.48, 6.61, 22.62], [-8.52, 0.34, 22.46], [-8.73, 4.64, 22.69], [-10.07, 6.77, 23.88], [-7.33, 6.53, 24.09], [-7.28, 2.81, 24.19], [-10.15, 2.37, 23.78], [-7.4, 0.05, 27.81], [-8.38, 4.52, 25.16], [-5.67, 6.65, 25.34], [-11.15, 2.38, 25.33], [-11.37, 4.42, 25.1], [-5.78, 0.58, 24.86], [-9.98, 2.55, 26.63], [-5.27, 7.41, 27.07], [-9.28, 6.32, 50.42], [-8.75, 3.01, 49.39], [-10.55, 0.35, 49.08], [-10.41, 4.72, 49.35], [-0.21, 2.99, 47.9], [-9.72, 5.73, 47.39], [-10.47, 0.49, 46.0], [-8.66, 3.18, 45.93], [-1.04, 1.81, 46.01], [-9.55, 5.97, 44.36], [-0.08, 3.21, 44.36], [-8.61, 3.21, 42.7], [-10.5, 0.45, 42.7], [-10.5, 4.59, 42.7], [-0.08, 3.21, 41.04], [-9.55, 5.97, 41.04], [-10.5, 0.45, 39.38], [-8.61, 3.21, 39.38], [-1.03, 1.83, 39.38], [-9.55, 5.97, 37.72], [-0.08, 3.21, 37.72], [-8.61, 3.21, 36.06], [-10.5, 0.45, 36.06], [-10.5, 4.59, 36.06], [-0.08, 3.21, 34.41], [-9.55, 5.97, 34.41], [-10.46, 0.43, 32.79], [-8.57, 3.19, 32.95], [-1.05, 1.82, 32.75], [-9.62, 5.71, 31.29], [-0.1, 2.97, 30.92], [-9.16, 2.73, 28.74], [-10.32, 0.28, 29.9], [-10.48, 4.52, 29.52], [-9.56, 6.1, 28.24], [-1.71, 0.8, 50.42], [-1.17, 5.77, 49.39], [-2.98, 3.11, 49.08], [-2.84, 7.48, 49.35], [-4.0, 5.76, 47.9], [-2.15, 0.21, 47.39], [-2.89, 3.25, 46.0], [-1.08, 5.94, 45.93], [-4.83, 4.57, 46.01], [-1.98, 0.45, 44.36], [-3.87, 5.97, 44.36], [-1.03, 5.97, 42.7], [-2.92, 3.21, 42.7], [-2.92, 7.35, 42.7], [-3.87, 5.97, 41.04], [-1.98, 0.45, 41.04], [-2.92, 3.21, 39.38], [-1.03, 5.97, 39.38], [-4.82, 4.59, 39.38], [-1.98, 0.45, 37.72], [-3.87, 5.97, 37.72], [-1.03, 5.97, 36.06], [-2.92, 3.21, 36.06], [-2.92, 7.35, 36.06], [-3.87, 5.97, 34.41], [-1.98, 0.45, 34.41], [-2.9, 3.31, 32.67], [-1.04, 5.97, 32.91], [-4.86, 4.57, 32.65], [-2.03, 0.24, 31.23], [-4.13, 6.1, 30.75], [-1.17, 5.7, 29.21], [-3.07, 3.27, 29.68], [-2.64, 7.55, 29.3], [-0.87, 0.29, 27.92], [-5.49, 3.56, 50.42], [-4.96, 0.24, 49.39], [-6.76, 5.87, 49.08], [-6.62, 1.96, 49.35], [-7.79, 0.23, 47.9], [-5.94, 2.97, 47.39], [-6.68, 6.01, 46.0], [-4.87, 0.42, 45.93], [-8.62, 7.33, 46.01], [-5.76, 3.21, 44.36], [-7.66, 0.45, 44.36], [-4.82, 0.45, 42.7], [-6.71, 5.97, 42.7], [-6.71, 1.83, 42.7], [-7.66, 0.45, 41.04], [-5.76, 3.21, 41.04], [-6.71, 5.97, 39.38], [-4.82, 0.45, 39.38], [-8.61, 7.35, 39.38], [-5.76, 3.21, 37.72], [-7.66, 0.45, 37.72], [-4.82, 0.45, 36.06], [-6.71, 5.97, 36.06], [-6.71, 1.83, 36.06], [-7.66, 0.45, 34.41], [-5.76, 3.21, 34.41], [-6.72, 5.95, 32.82], [-4.86, 0.41, 32.84], [-8.59, 7.33, 32.81], [-5.97, 3.11, 31.11], [-7.6, 0.27, 31.04], [-4.37, 0.65, 28.5], [-6.95, 5.94, 29.72], [-6.74, 1.78, 29.05], [-5.67, 3.94, 27.97]], "largest_force_eV_per_A": 0.071}, "notes_on_the_results": {"warnings": ["Pb₂ZrTiO₆'s bare levels, and so the dipole, are those of its partly filled plane, and may be far from a real surface's. So may the line-up, where the crystals hardly bond.", "Ca₃PN's bare levels, and so the dipole, are those of its partly filled plane, and may be far from a real surface's. So may the line-up, where the crystals hardly bond.", "The joined cell has next to no gap in r²SCAN, so the offsets depend on how the states there are filled.", "The joined cell has rearranged, moving an atom of Pb in Pb₂ZrTiO₆ by 2.7 Å, and another search could end elsewhere.", "The crystals have begun to react or mix, and the values include that. These atoms have lost at least half of their shortest bonds to their own crystal, and are bonded to the other: 1 Pb of Pb₂ZrTiO₆ (from O to P) and 1 Pb of Pb₂ZrTiO₆ (from O to N).", "Alone, the slab of Pb₂ZrTiO₆ has rearranged, moving an atom of O by 2.9 Å. Its bare levels are that slab's, and the work is measured against it.", "The method joins the film to the table's slab again only where under 0.5 J/m² of work is left, so this joined cell is the search's own, and may not be the lowest. A lower one would have a higher work, and could have another line-up and dipole.", "The comparison with measurements had each search's own bare slabs and joined cell, so it doesn't test a work that is found this way.", "The comparison with measurements had no search of the whole zone, and took every spin–orbit shift from r²SCAN, so it doesn't test how the edges of Pb₂ZrTiO₆ are found here."]}, "run_times": ["structure search with the learned potential PET-MAD and D3 (245 atoms): 997 s on 16 vCPUs (AMD EPYC).", "r²SCAN+rVV10 potentials and edges of a bulk crystal in our DFT code, 2 runs (5 to 10 atoms): 4 to 7 s each on 16 vCPUs (AMD EPYC).", "HSE06 band edges of a bulk crystal in our DFT code, 2 runs (5 to 10 atoms): 7 to 39 s each on 16 vCPUs (AMD EPYC, Intel Xeon).", "r²SCAN+rVV10 relaxation of a slab in our DFT code, 3 runs (105 to 245 atoms): 86 to 2,670 s each on 16 vCPUs (AMD EPYC).", "r²SCAN+rVV10 single point of a slab in our DFT code (245 atoms): 360 s on 60 vCPUs (Intel Xeon).", "r²SCAN+rVV10 single point of a slab in our DFT code, 2 runs (105 to 140 atoms): 91 to 138 s each on 16 vCPUs (AMD EPYC, Intel Xeon).", "r²SCAN+rVV10 single point of the table's slab in our DFT code (140 atoms): 216 s on 16 vCPUs (Intel Xeon).", "HSE06 band edges of Pb₂ZrTiO₆, at listed points and over the zone, in our DFT code (10 atoms): 21 s on 16 vCPUs (AMD EPYC).", "HSE06 band edges of Pb₂ZrTiO₆ over the zone, without and with spin–orbit coupling, each started from r²SCAN, in our DFT code (10 atoms): 351 s on 16 vCPUs (Intel Xeon).", "HSE06 band edges of Ca₃PN, at listed points and over the zone, in our DFT code (5 atoms): 7 s on 16 vCPUs (AMD EPYC)."]}